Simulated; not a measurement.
{"formula": "Y2Ru3Ir", "space_group": "P6_3/mmc", "property": "plasma frequency and Fermi velocity", "method": {"name": "r²SCAN", "program": "The DFT code and BoltzTraP2 26.3.1", "known_error": "In our tests on 28 metals, its plasma frequencies missed the measured ones by 13% in the median and were mostly too high, most of all in the magnets Fe and FeSn, at 1.7 and 2.6 times the measured."}, "notes": ["BoltzTraP2 interpolated the bands from 520 irreducible k-points. The sums over the Fermi surface are at 300 K, without spin–orbit coupling. The plasma frequency is Drude's, unscreened. All electrons are taken to have one mean free path λ, which isn't calculated. Correlations that make electrons heavier are left out."], "caution": "The crystal's structure or ground state is in some doubt; see the notes after the results.", "structure": {"cell": {"a": 5.216, "c": 8.989}, "sites": [["Y", "4f", "1/3", "2/3", 0.0697], ["Ru", "6h", 0.829, 0.658, 0.25], ["Ir", "2a", 0, 0, 0]], "relaxed_in": "r²SCAN", "starting_structure": "a guess, made by putting other elements into another crystal's structure, and relaxing or resizing it with learned potentials"}, "values": {"plasma_frequency_eV": 3.88, "rms_fermi_velocity_1e5_m_per_s": 3.68, "resistivity_times_mean_free_path_1e-16_ohm_m2": 13.0, "lowest_plasma_frequency_eV": 3.52, "highest_plasma_frequency_eV": 4.52, "resistivity_times_mean_free_path_along_best_axis_1e-16_ohm_m2": 8.79, "resistivity_times_mean_free_path_along_worst_axis_1e-16_ohm_m2": 17.0}, "ground_state": {"method": "r²SCAN", "program": "dft", "energy_above_hull_meV_per_atom": 0, "magnetic_order": "none"}, "notes_on_the_results": {"notes": ["The plasma frequency is 3.52 eV in the ab plane and 4.52 along c, with a root mean square of 3.88. On their own k-mesh, these sums have 0.75 states per eV and atom at the Fermi level.", "The resistivity times λ is 17.0 × 10⁻¹⁶ Ω m² in the ab plane and 8.79 along c, with a harmonic mean of 13.0.", "The remaining notes are on the crystal's structure and ground state.", "Learned potentials relaxed some other structures of this formula and put them higher, and DFT didn't calculate them, so one may still be lower."]}, "run_times": {"this_property": ["r²SCAN single point with band energies (12 atoms, 320 k-points, bands at 48 k-points): 15 s on 4 vCPUs (AMD EPYC).", "r²SCAN single point with band energies, 6 runs (12 atoms, 320 k-points): from 11 s (bands at 105 k-points) to 20 s (bands at 320 k-points) on 16 vCPUs (AMD EPYC), summing to 92 s.", "BoltzTraP2, band interpolation and Boltzmann transport, 4 runs (12 atoms, 14 bands): from 5 s (48 irreducible k-points) to 10 s (520 irreducible k-points) on 4 vCPUs (AMD EPYC), summing to 27 s.", "Together these used 27 vCPU-minutes."]}}